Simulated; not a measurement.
{"formula": "CaPd3Ga5", "space_group": "Cmcm", "property": "plasma frequency and Fermi velocity", "method": {"name": "r²SCAN", "program": "The DFT code and BoltzTraP2 26.3.1", "known_error": "In our tests on 28 metals, its plasma frequencies missed the measured ones by 13% in the median and were mostly too high, most of all in the magnets Fe and FeSn, at 1.7 and 2.6 times the measured."}, "notes": ["BoltzTraP2 interpolated the bands from 795 irreducible k-points. The sums over the Fermi surface are at 300 K, without spin–orbit coupling. The plasma frequency is Drude's, unscreened. All electrons are taken to have one mean free path λ, which isn't calculated. Correlations that make electrons heavier are left out."], "values": {"plasma_frequency_eV": 4.17, "rms_fermi_velocity_1e5_m_per_s": 6.36, "resistivity_times_mean_free_path_1e-16_ohm_m2": 19.2, "lowest_plasma_frequency_eV": 2.75, "highest_plasma_frequency_eV": 5.16, "resistivity_times_mean_free_path_along_best_axis_1e-16_ohm_m2": 13.6, "resistivity_times_mean_free_path_along_worst_axis_1e-16_ohm_m2": 38.2}, "structure": {"cell": {"a": 4.014, "b": 12.858, "c": 12.742}, "sites": [["Ca", "4c", 0, 0.1483, 0.25], ["Pd", "4c", 0, 0.8484, 0.25], ["Pd", "8f", 0, 0.3958, 0.5516], ["Ga", "4a", 0, 0, 0], ["Ga", "8f", 0, 0.2037, 0.5578], ["Ga", "8f", 0, 0.4302, 0.1511]], "relaxed_in": "r²SCAN", "starting_structure": "a guess, made by putting other elements into a known structure and scaling its cell"}, "ground_state": {"method": "r²SCAN", "program": "dft", "energy_above_hull_meV_per_atom": 108, "magnetic_order": "none"}, "notes_on_the_results": {"notes": ["The plasma frequency is 5.16 eV along a, 4.23 along c and 2.75 along b, with a root mean square of 4.17. On their own k-mesh, these sums have 0.30 states per eV and atom at the Fermi level.", "The resistivity times λ is 13.6 × 10⁻¹⁶ Ω m² along a, 17.7 along c and 38.2 along b, with a harmonic mean of 19.2."]}, "run_times": {"this_property": ["r²SCAN single point with band energies, 7 runs (18 atoms, 180 k-points): from 24 s (bands at 54 k-points) to 2.0 min (bands at 795 k-points) on 16 vCPUs (Intel Xeon), summing to 8.4 min.", "BoltzTraP2, band interpolation and Boltzmann transport, 4 runs (18 atoms): from 3 s (9 bands, 54 irreducible k-points) to 7 s (10 bands, 795 irreducible k-points) on 4 vCPUs (AMD EPYC), summing to 21 s.", "Together these used 2.3 vCPU-hours."]}}